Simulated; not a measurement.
{"material": "Pm-3m ScPd₃(110) on R3m BaTiO₃(11-20)", "family": "metals on semiconductors and insulators", "design": {"substrate": "BaTiO3 R3m", "film": "ScPd3", "fit": 1}, "method": "One abrupt interface between two stoichiometric slabs in vacuum, at 0 K, with the film strained to the substrate. Indices are on the axes of each space group's standard setting. Each crystal was relaxed beforehand in r²SCAN+rVV10 in VASP. The learned potential PET-MAD ranked its faces and endings, and with D3 chose the arrangement, and but for magnetic metals and some other magnets set the film's thinning and inner displacements and each slab's far face, which DFT holds as they are. r²SCAN+rVV10 in our DFT code (PAW, 480 eV, dipole correction) relaxed up to 6 Å on each side of the interface, and the same atoms of each slab alone, for up to three pairs of endings. The values are those of the pair with the highest work of separation less the cost of its two cuts, which is the potential's less what the bare slabs gain in DFT. Band edges are those of the unstrained bulk crystals in HSE06, plus any spin–orbit shift from r²SCAN in VASP, lined up by the atoms' potentials in each slab's middle, and followed to the interface along any field there.", "check_against_measurements": {"summary": "The barriers were compared with published measurements on 249 pairs, whatever face was measured and with a pair's two barriers related by its measured gap, and were 0.45 eV off for electrons and 0.53 for holes (root mean square), with the largest misses on wide gaps. Their differences between two substrates under one metal beat predicting none, though for electrons only narrowly without the gaps of over 5 eV, but those between two metals on one substrate didn't: they were 0.44 eV off against 0.38, though 70% of those measured at 0.2 eV or more had the right sign. The works were compared with those of 62 pairs, mostly from liquid drops on ceramics or glass and then raised by 28% (the median by which the solid metals' calculated surface energies exceed their liquids' measured surface tensions), and were 0.76 J/m² too high on average, most of all on nitrides, SiC and diamond, and their differences were worse than predicting none (1.04 against 0.54 J/m²). The dipole is unchecked. Where two metals' barriers were calculated to differ by 0.65 eV or more, the measured difference was typically a third of that, so a ranking of metals is the calculation's, and may not hold in real contacts. The 25 electron barriers that were calculated at 0.6 eV or less, with 1.5 eV or more for holes, were 0.5 eV too low on average. About a fifth of the library was added after this comparison: most of its magnets, ordered alloys and semimetals, every crystal of over 24 atoms, and those with Pr, Nd or a noble gas. Eleven electron barriers with those metals, seven of them Cr's, were then 0.77 eV off, or 0.43 without Cr on BN, which was 2.2 eV too low. Three more were stopped unfinished.", "properties": {"electron barrier": {"bar": "missed, with an error in a change of substrate of 0.63 eV, against a bar of 0.40 and 1.31 for predicting no change", "least_change_taken_as_resolved": "0.65 eV"}, "hole barrier": {"bar": "missed, with an error in a change of substrate of 0.80 eV, against a bar of 0.40 and 1.71 for predicting no change", "least_change_taken_as_resolved": "0.8 eV"}}, "failed": {"a barrier's change between two metals on one substrate": "an error of 0.44 eV, against a bar of 0.40 and 0.38 for predicting no change", "work of separation": "an error in a change of 1.04 J/m², against a bar of 0.45 and 0.54 for predicting no change"}}, "known_limit": "Against measurements of liquid metals on crystals with a gap, this method's works of separation did worse than predicting no change. They are those of ideal, clean faces, and can be many times the measured ones, above all on diamond, SiC and nitrides.", "warnings": ["Nothing tests how far the two crystals would react in time, or whether this interface could be grown. Other faces, endings or oxygen contents can give very different values."], "caution": "Some of these results are doubtful; see the notes after them.", "substrate": {"formula": "BaTiO3", "space_group": "R3m", "lattice_lengths_A": [5.654, 5.654, 6.944], "face": "(11-20)", "cells_in_the_ending": 1, "outer_planes_before_relaxing": "O, BaTiO at 1.4 Å, O₂ at 2.8 Å (the cut goes through a plane of O₂, and leaves it partly filled, with O)", "on_the_relaxed_bare_face": "each element's outermost atom lies at a depth of 0.0 Å for O, 1.0 Å for Ba and 1.2 Å for Ti", "hse06_gap_eV": 3.67, "r2scan_rvv10_gap_without_spin_orbit_coupling_eV": 2.6, "spin_orbit_coupling_included": true, "bare_ionisation_energy_eV": 7.01, "bare_electron_affinity_eV": 3.35}, "film": {"formula": "ScPd3", "space_group": "Pm-3m", "lattice_lengths_A": [3.966, 3.966, 3.966], "face": "(110)", "cells_in_the_ending": 1, "outer_planes_before_relaxing": "Pd, ScPd at 1.4 Å, Pd₂ at 2.8 Å (the cut goes through a plane of Pd₂, and leaves it partly filled, with Pd)", "on_the_relaxed_bare_face": "each element's outermost atom lies at a depth of 0.0 Å for Pd and 1.3 Å for Sc", "note": "The lattice lengths are the unstrained crystal's, and the bare levels the strained film's.", "bare_work_function_eV": 4.17}, "fit": "1 cell of ScPd₃(110) on 1 of BaTiO₃(11-20), with [001] along [1-10-1], in 22.7 Å² and 55 atoms; the film is strained by +1.1% and +0.8% in the plane and −0.5% along its normal", "values": {"electron_barrier_eV": 0.25, "hole_barrier_eV": 3.42, "work_of_separation_J_per_m2": 2.06, "shortest_distance_across_A": 2.01, "interface_dipole_eV": 0.58}, "standard_errors": {"work_of_separation_J_per_m2": 0.1, "electron_barrier_eV": 0.2, "hole_barrier_eV": 0.2, "interface_dipole_eV": 0.26, "shortest_distance_across_A": 0.02}, "definitions": {"electron_barrier_eV": "The substrate's conduction edge less the Fermi level.", "hole_barrier_eV": "The Fermi level less the substrate's valence edge.", "work_of_separation_J_per_m2": "The energy to part the interface into two relaxed slabs, with the film still strained.", "shortest_distance_across_A": "The shortest distance between an atom of the substrate and one of the film.", "interface_dipole_eV": "How far joining raises the film's levels against the substrate's, from where a common vacuum level puts them.", "standard_errors": "Rough allowances for tied endings, a field in a slab, charge in r²SCAN's bands or a semimetal's gap on the k-mesh. They aren't statistical, and leave out the method's own error."}, "search": ["the learned potential PET-MAD, with D3's dispersion, relaxed 32 placings of 3 pairs of endings, and has a work of separation of 2.16 J/m² for this one", "BaTiO₃ ends, before relaxing and in one cell of its face, in O, BaTiO at 1.4 Å, O₂ at 2.8 Å (the cut goes through a plane of O₂, and leaves it partly filled, with O)", "ScPd₃ ends, before relaxing and in one cell of its face, in Pd, ScPd at 1.4 Å, Pd₂ at 2.8 Å (the cut goes through a plane of Pd₂, and leaves it partly filled, with Pd)"], "other_endings": ["in the same DFT with ScPd₃ ending in ScPd, Pd₂ at 1.4 Å, ScPd at 2.8 Å, which ranks 0.01 J/m² behind: electron barrier 0.19 eV, hole barrier 3.47 eV, dipole +0.25 eV and work of separation 1.87 J/m², with a bare work function of 3.79 eV for ScPd₃ and Sc–O nearest across (its joined cell's furthest atom, of Ba, moved 0.28 Å; less sure, for charge in r²SCAN's own bands)", "in the same DFT with ScPd₃ ending in Pd₂, ScPd at 1.4 Å, Pd₂ at 2.8 Å, which ranks 0.63 J/m² behind: electron barrier 0.27 eV, hole barrier 3.39 eV, dipole +0.89 eV and work of separation 1.24 J/m², with a bare work function of 4.51 eV for ScPd₃ and Pd–O nearest across (its joined cell's furthest atom, of Ba, moved 0.21 Å; less sure, for charge in r²SCAN's own bands)", "another pair of endings ties with the first, in this ranking or in the potential's alone, so its values could have come first"], "bonding": "shortest distance across 2.01 Å (Sc–O, the film's atom first); contacts within 1.17 times their covalent radii and 0.7 Å of both atoms' shortest: Sc–O 4.4 per nm² at 2.01 Å, Pd–O 4.4 per nm² at 2.19 Å", "structure": {"cell_A": [[4.002, 0.0, 0.0], [0.015, 5.664, 0.0], [0.0, 0.0, 48.0]], "symbols": "O Ba Ti O O O Ba Ti O O O Ba Ti O O O Ba Ti O O O Ba Ti O O O Ba Ti O O O Ba Ti O O Pd Sc Pd Pd Pd Sc Pd Pd Pd Sc Pd Pd Pd Sc Pd Pd Pd Sc Pd Pd", "substrate_atoms": 35, "positions_from_the_learned_potential_A": [[1.98, 4.23, 7.16], [4.0, 5.64, 8.2], [2.0, 3.03, 8.42], [3.96, 2.67, 8.34], [1.97, 4.16, 9.83], [1.96, 1.24, 9.68], [4.01, 2.82, 11.19], [2.06, 0.08, 11.14], [3.94, 5.61, 11.14], [1.96, 1.34, 12.56], [1.97, 4.17, 12.59], [4.01, 5.66, 13.99], [2.05, 2.89, 13.99], [3.94, 2.77, 13.99], [1.97, 4.17, 15.39], [1.96, 1.34, 15.42], [4.01, 2.83, 16.82], [2.04, 0.05, 16.82], [3.95, 5.6, 16.82], [1.96, 1.34, 18.21], [1.97, 4.17, 18.25], [4.01, 5.66, 19.64], [2.05, 2.89, 19.64], [3.94, 2.77, 19.64], [1.97, 4.17, 21.06], [1.97, 1.33, 21.14], [4.01, 2.78, 22.43], [2.06, 0.02, 22.48], [3.93, 5.58, 22.52], [1.95, 1.24, 24.0], [1.96, 4.1, 23.86], [4.0, 5.52, 25.44], [2.02, 2.85, 25.18], [3.95, 2.69, 25.21], [1.99, 4.14, 26.55], [0.12, 2.34, 40.84], [2.12, 3.75, 39.6], [2.12, 0.9, 39.54], [0.13, 5.16, 38.3], [0.12, 2.35, 38.2], [2.12, 0.94, 36.85], [2.13, 3.79, 36.86], [0.13, 2.35, 35.47], [0.13, 5.19, 35.47], [2.13, 3.77, 34.08], [2.12, 0.94, 34.08], [0.13, 5.19, 32.69], [0.12, 2.36, 32.72], [2.12, 0.94, 31.33], [2.13, 3.79, 31.33], [0.13, 2.34, 29.97], [0.13, 5.16, 29.87], [2.11, 3.78, 28.51], [2.13, 0.9, 28.65], [0.13, 2.17, 27.34]], "relaxed_positions_A": [[1.98, 4.23, 7.16], [4.0, 5.64, 8.2], [2.0, 3.03, 8.42], [3.96, 2.67, 8.34], [1.97, 4.16, 9.83], [1.96, 1.24, 9.68], [4.01, 2.82, 11.19], [2.06, 0.08, 11.14], [3.94, 5.61, 11.14], [1.96, 1.34, 12.56], [1.97, 4.17, 12.59], [4.01, 5.66, 13.99], [2.05, 2.89, 13.99], [3.94, 2.77, 13.99], [1.97, 4.17, 15.39], [1.96, 1.34, 15.42], [4.01, 2.83, 16.82], [2.04, 0.05, 16.82], [3.95, 5.6, 16.82], [1.96, 1.34, 18.21], [1.97, 4.17, 18.25], [4.01, 5.66, 19.64], [2.05, 2.89, 19.64], [3.94, 2.77, 19.64], [1.97, 4.17, 21.03], [1.97, 1.34, 21.12], [4.01, 2.79, 22.44], [2.06, 0.02, 22.49], [3.95, 5.59, 22.49], [1.97, 1.24, 23.98], [1.98, 4.12, 23.83], [4.01, 5.53, 25.38], [2.01, 2.88, 25.21], [3.98, 2.73, 25.19], [2.01, 4.18, 26.53], [0.1, 2.33, 40.83], [2.1, 3.74, 39.59], [2.09, 0.9, 39.53], [0.11, 5.16, 38.29], [0.1, 2.34, 38.19], [2.09, 0.93, 36.84], [2.1, 3.78, 36.85], [0.1, 2.35, 35.47], [0.11, 5.18, 35.47], [2.1, 3.76, 34.07], [2.1, 0.93, 34.07], [0.11, 5.18, 32.67], [0.1, 2.36, 32.68], [2.09, 0.95, 31.36], [2.1, 3.78, 31.29], [0.1, 2.37, 29.91], [0.1, 5.17, 29.86], [2.08, 3.8, 28.5], [2.09, 0.93, 28.65], [0.1, 2.09, 27.27]], "largest_force_eV_per_A": 0.056}, "notes_on_the_results": {"warnings": ["BaTiO₃'s bare levels, and so the dipole, are those of its partly filled plane, and may be far from a real surface's. So may the line-up, where the crystals hardly bond.", "The Fermi level has reached r²SCAN's own conduction band, whose carriers hold it back, so the barriers are less sure. The edges are read just behind the relaxed atoms."]}, "run_times": ["structure search with the learned potential PET-MAD and D3 (55 atoms): 146 s on 16 vCPUs (AMD EPYC).", "r²SCAN+rVV10 potentials and edges of a bulk crystal in our DFT code (5 atoms): 8 s on 16 vCPUs (Intel Xeon).", "HSE06 band edges of a bulk crystal in our DFT code (5 atoms): 6 s on 16 vCPUs (AMD EPYC).", "r²SCAN+rVV10 relaxation of a slab in our DFT code, 7 runs (20 to 55 atoms): 37 to 243 s each on 16 vCPUs (Intel Xeon).", "r²SCAN+rVV10 single point of a slab in our DFT code, 7 runs (20 to 55 atoms): 26 to 395 s each on 16 vCPUs (Intel Xeon)."]}